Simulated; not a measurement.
{"property": "nucleation of a metal on a surface: a small cluster", "metal": "Ru", "atoms": 2, "substrate": "Ru(0001), with a quarter layer of O in hcp hollows (2×2)", "series": ["Ru clusters on Ru(0001), with a quarter layer of O in hcp hollows (2×2), by the number of atoms", "Clusters of 2 atoms on Ru(0001), with a quarter layer of O in hcp hollows (2×2), by the metal", "Clusters of 2 Ru atoms, by the substrate"], "slab": "The slab was cut from the bulk crystal, with 4 atomic layers. The lowest 2 are held at the bulk's places. Its cell has 68 atoms.", "method": "Plane-wave PAW DFT, with a dipole correction, a 3×3 k-mesh and 0.15 eV of Gaussian smearing, from which the energies are extrapolated to none. r²SCAN+rVV10 (cutoff 570 eV) chose the structures. RPBE (510 eV) and PBEsol (510 eV) relaxed those again wherever they give a value, with no wider search. All are on r²SCAN+rVV10's lattice. In the DFT code each final energy had a search for lower electronic states with collinear spins, which doesn't try every magnetic order. There is no spin–orbit, zero-point or thermal term, and no vibrations were calculated. The free atom is in each method's lowest state, which needn't be the real atom's.", "search": "The learned potentials PET-MAD-S v1.6.0 and PET-OMat-S v1.0.0 (with D3) and a third one relaxed 486 random, grown and altered starts, some of them as deep as the lone adatom, and any that split or came within 4.3 Å of its periodic image was dropped. r²SCAN+rVV10 at 450 eV on a 2×2 k-mesh shifted off Γ began to relax 12 of their low structures, and went on with 2, of which 1 had the full settings. A potential also chose some of the relaxations' steps, but every structure here ends on DFT's own forces (at most 0.06 eV/Å, or 0.08 in the other relaxed methods). The lone adatom was relaxed from a structure that another search had found.", "definitions": "On the learned potentials most of this metal's clusters break bonds of this surface, so flat and heaped ones aren't compared. The energies are of the lowest structure that was met by relaxing clusters onto the surface, and include any reaction, so the binding against free atoms is only a lower bound. A positive binding is a gain.", "known_errors": "This method missed our own marks against measurements. In r²SCAN+rVV10, dimers' binding on metals had a median error of 47% (0.09 eV; always guessing the measured median gives 34%), too strong in 6 of 14, with the right sign in 10 of 11 changes over 0.1 eV. Lone atoms' binding, nearly all on metals, had a median error of 26% (0.53 eV; always guessing the measured median gives 15%), too strong in 21 of 26, with the right sign in 48 of 62 changes over 0.1 eV. Whether the flat cluster of six is the lower gave the observed wetting in 50 of 59 pairs, and wrongly said 'wets' in 9 and 'does not wet' in 0, while guessing that metals alone are wetted gets 50. No nitride, silica or passivated face was among these. A search of twice the effort from another seed, on 5 random pairs of this sort, ended over 0.1 eV lower for 3 of 10 structures and as much higher for 1 (by at most 0.6 eV, or 4% of that one's binding against free atoms).", "doubts": ["Some of these results are doubtful; see the notes after them."], "energies_eV": {"binding per atom, against lone adatoms": {"r²SCAN+rVV10": 0.64, "RPBE": 0.29, "PBEsol": 0.58}, "energy per atom over the bulk metal": {"r²SCAN+rVV10": 1.55, "RPBE": 1.25, "PBEsol": 1.53}, "binding per atom, against free atoms": {"r²SCAN+rVV10": 5.12, "RPBE": 4.73, "PBEsol": 6.24}}, "agreement_on_the_sign": {"binding per atom, against lone adatoms": "all 3 methods agree"}, "structures_in_r²SCAN+rVV10": {"surface_cell_ang": [[10.79, 0.0], [-5.39, 9.34]], "lowest": {"shape": "a line", "distances_between_neighbours_ang": [2.44], "each_atom's_nearest_in_the_slab_ang": ["O 1.90", "O 1.91"], "heights_over_the_clean_slab's_highest_atom_but_H_ang": [0.77, 0.69], "slab_bonds_parted": {"O–Ru": 3}, "largest_move_of_a_slab_atom_but_H_ang": 2.53, "bader_charge_e": 0.86, "atoms'_Hirshfeld_moments_muB": [0.6, 0.4], "moment_of_the_cell_muB": 1.9, "work_function_eV": 5.38, "binding_within_the_cluster_lifted_off_and_frozen_eV": 2.53, "binding_of_that_frozen_cluster_to_the_slab_eV": 7.71, "distance_to_its_periodic_image_ang": 8.4, "atoms_from_its_middle_ang": ["Ru 1.22 0.01 0.04", "Ru -1.22 -0.01 -0.04"], "nearest_slab_atoms_ang": ["O -0.04 0.23 1.45", "Ru -1.29 1.45 -1.86", "Ru 1.42 1.38 -1.85", "Ru 0.10 -1.09 -1.88", "Ru -2.70 -1.05 -1.85", "Ru 2.76 -1.05 -1.81", "O 4.19 -0.20 -0.67"]}}, "lone_adatom": {"binding_against_the_free_atom_eV": {"r²SCAN+rVV10": 4.48, "RPBE": 4.44, "PBEsol": 5.66}, "in_r²SCAN+rVV10": {"each_atom's_nearest_in_the_slab_ang": ["O 1.67"], "heights_over_the_clean_slab's_highest_atom_but_H_ang": [0.65], "slab_bonds_parted": {"O–Ru": 3}, "largest_move_of_a_slab_atom_but_H_ang": 2.33, "bader_charge_e": 0.6, "atoms'_Hirshfeld_moments_muB": [0.0], "moment_of_the_cell_muB": 0.0, "work_function_eV": 5.89}}, "free_atom's_unpaired_electrons": {"r²SCAN+rVV10": 4.0, "RPBE": 4.0, "PBEsol": 4.0}, "bulk_metal_cohesive_energy_eV": {"r²SCAN+rVV10": 6.67, "RPBE": 5.98, "PBEsol": 7.77}, "clean_slab_in_r²SCAN+rVV10": {"work_function_eV": 5.3}, "notes_on_the_results": {"doubts": ["On the learned potentials, bonds of the slab parted under 75% of the clusters of four that were let down on it. Such structures are many, so a lower one may well have been missed, for the lone adatom too.", "The clean slab is magnetic in r²SCAN+rVV10, which may be an artefact, and the energies there include whatever of that magnetism the metal quenches."]}, "run_times": ["relaxations with a learned potential, and not DFT, 3 runs (69 to 70 atoms): 7 to 16 s each on one shared H100.", "search for a cluster's structures on the learned potential PET-MAD-S v1.6.0, 2 runs (69 to 70 atoms): 136 to 488 s each on 8 vCPUs (AMD EPYC, Intel Xeon).", "search for a cluster's structures on the learned potential PET-OMat-S v1.0.0, 2 runs (69 to 70 atoms): 167 to 333 s each on 8 vCPUs (AMD EPYC).", "r²SCAN+rVV10 points of a first look at a cluster, in the DFT code, 9 runs (69 to 70 atoms): 242 to 479 s each on 8 vCPUs (AMD EPYC).", "r²SCAN+rVV10 points of a first look at a cluster (first steps chosen on PET-MAD-S v1.6.0, corrected to them), in the DFT code, 4 runs (69 to 70 atoms): 226 to 644 s each on 8 vCPUs (AMD EPYC, Intel Xeon).", "r²SCAN+rVV10 points of a first look at a cluster (first steps chosen on PET-OMat-S v1.0.0, corrected to them), in the DFT code, 3 runs (69 to 70 atoms): 302 to 343 s each on 8 vCPUs (AMD EPYC).", "r²SCAN+rVV10 points that relax a cluster, with the search for lower states (first steps chosen on PET-OMat-S v1.0.0, corrected to them), in the DFT code (70 atoms): 2,861 s on 16 vCPUs (AMD EPYC).", "search for a cluster's structures at the lone adatom's depth, on the learned potential PET-MAD-S v1.6.0 (70 atoms): 87 s on 16 vCPUs (Intel Xeon).", "search for a cluster's structures at the lone adatom's depth, on the learned potential PET-OMat-S v1.0.0 (70 atoms): 55 s on 16 vCPUs (Intel Xeon).", "r²SCAN+rVV10 points of a first look at a cluster (first steps chosen on PET-MAD-S v1.6.0, corrected to them), in the DFT code, 2 runs (70 atoms): 25 to 30 s each on one H100.", "r²SCAN+rVV10 points of a first look at a cluster (first steps chosen on PET-OMat-S v1.0.0, corrected to them), in the DFT code, 2 runs (70 atoms): 19 to 24 s each on one H100.", "RPBE points that relax a cluster, with the search for lower states (first steps chosen on PET-OMat-S v1.0.0, corrected to them), in the DFT code (70 atoms): 382 s on 16 vCPUs (AMD EPYC).", "PBEsol points that relax a cluster, with the search for lower states (first steps chosen on PET-OMat-S v1.0.0, corrected to them), in the DFT code (70 atoms): 619 s on 16 vCPUs (Intel Xeon).", "r²SCAN+rVV10 single points of a cluster lifted off its slab, with the search for lower states, in the DFT code (2 atoms): 143 s on 8 vCPUs (Intel Xeon).", "r²SCAN+rVV10 relaxation of a clean slab (68 atoms): 922 s on 16 vCPUs (AMD EPYC).", "test of whether clusters break a slab's bonds, on the learned potential PET-MAD-S v1.6.0 (72 atoms): 280 s on 4 vCPUs (AMD EPYC).", "test of whether clusters break a slab's bonds, on the learned potential PET-OMat-S v1.0.0 (72 atoms): 157 s on 4 vCPUs (AMD EPYC).", "drawing of a cluster's random starts, 5 runs (69 to 71 atoms): 2 to 3 s each on 4 vCPUs (AMD EPYC).", "r²SCAN+rVV10 points that relax a cluster (first steps chosen on PET-MAD-S v1.6.0, corrected to them), in the DFT code (69 atoms): 360 s on 8 vCPUs (AMD EPYC).", "r²SCAN+rVV10 points that relax a cluster, with the search for lower states (first steps chosen on PET-MAD-S v1.6.0, corrected to them), in the DFT code (69 atoms): 1,898 s on 16 vCPUs (AMD EPYC).", "RPBE relaxation of a clean slab, 2 runs (68 atoms): 31 to 399 s each on 16 vCPUs (AMD EPYC).", "RPBE points that relax a cluster, with the search for lower states (first steps chosen on PET-MAD-S v1.6.0, corrected to them), in the DFT code (69 atoms): 482 s on 16 vCPUs (AMD EPYC).", "PBEsol relaxation of a clean slab, 2 runs (68 atoms): 29 to 449 s each on 16 vCPUs (AMD EPYC).", "PBEsol points that relax a cluster, with the search for lower states (first steps chosen on PET-MAD-S v1.6.0, corrected to them), in the DFT code (69 atoms): 834 s on 16 vCPUs (Intel Xeon).", "r²SCAN+rVV10 points that relax a cluster, with the search for lower states, in the DFT code (69 atoms): 85 s on one H100.", "RPBE points that relax a cluster, with the search for lower states, in the DFT code (69 atoms): 30 s on one H100.", "PBEsol points that relax a cluster, with the search for lower states, in the DFT code (69 atoms): 25 s on one H100.", "r²SCAN+rVV10 single point of a clean slab, with the search for lower states, in the DFT code (68 atoms): 1,071 s on 16 vCPUs (AMD EPYC).", "r²SCAN+rVV10 states of a free atom in the DFT code (1 atoms): 60 s on 8 vCPUs (AMD EPYC).", "r²SCAN+rVV10 relaxation of a bulk metal in the DFT code (2 atoms): 21 s on 8 vCPUs (AMD EPYC).", "RPBE single point of a clean slab, with the search for lower states, in the DFT code (68 atoms): 249 s on 16 vCPUs (AMD EPYC).", "RPBE states of a free atom in the DFT code (1 atoms): 18 s on 8 vCPUs (AMD EPYC).", "RPBE relaxation of a bulk metal in the DFT code (2 atoms): 10 s on 8 vCPUs (AMD EPYC).", "PBEsol single point of a clean slab, with the search for lower states, in the DFT code (68 atoms): 247 s on 16 vCPUs (AMD EPYC).", "PBEsol states of a free atom in the DFT code (1 atoms): 14 s on 8 vCPUs (AMD EPYC).", "PBEsol relaxation of a bulk metal in the DFT code (2 atoms): 10 s on 8 vCPUs (AMD EPYC)."]}